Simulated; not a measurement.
{"title": "Ordered monolayers of R–CH=CH₂ (R = butyl) on Si(111), with one H on each top Si atom", "method": "Plane-wave PAW DFT in VASP 6.6.1, at 0 K with no vibrations. rev-vdW-DF2 relaxed the structures, and r²SCAN+rVV10, optB88-vdW and BEEF-vdW are single points on those. The three vdW-DFs use VASP's recommended PAW datasets at 500 eV, and r²SCAN+rVV10 harder ones at 600 eV. The single points have real-space projectors, a dipole correction and on a metal a finer mesh of k-points than the relaxations. Smearing is Gaussian, of 0.15 eV on a metal and otherwise 0.03, and energies are extrapolated to none. At each density, rigid molecules with extended chains were packed from random starts, the learned potential PET-MAD-S with D3 relaxed and varied the best of those, and DFT relaxed the lowest few. The free molecule is the lowest of up to four conformers, with its chain extended.", "known_errors": "This kind of calculation missed our marks against measured monolayers, each of which was compared at its measured density, or else at the one with the lowest energy per molecule. For 33 layers the change of work function was off by 0.5 to 0.6 eV (69 to 87%, by the functional), mostly too negative, which is about as poor as guessing one value. Only 8 of those were measured from a clean face, and there rev-vdW-DF2 was off by 0.4 eV (56%). The tilts of 22 were off by 23° (109%), mostly too large. The thicknesses of 13 were off by 18%, and the densities of 18 by 19%, both mostly too small. The energies are unchecked. A second, harder search of 55 random layers found a packing over 0.1 eV lower for 3 of them, by up to 0.3 eV (16%). It moved their changes of work function, which depend strongly on the packing, by about 0.14 eV (12%) on average, and by up to 1.6 eV. Finer k-points moved 16 layers' energies by at most 0.02 eV (0.3% on average). The layer is a perfect crystal with at most three molecules in its cell, on a flat face. So small a cell can space the heads unevenly, which overstates a layer's crowding. A real layer has disordered chains, domains and pinholes, and may rebuild the face, as thiolates do on Cu, Ag and Au by binding adatoms. The search started from the stated form of the head, with acidic protons free to move, so another form may be lower. No barrier to forming the layer, or to its falling apart, was calculated. The energies leave out the entropy that a gas loses on binding, and any solvent, so they don't by themselves say which density forms. ", "face": {"name": "Si(111), with one H on each top Si atom", "made": "The slab was cut from the bulk crystal, with 3 bilayers and an H-capped back. The lowest bilayer and its H are held. It keeps the lattice constants of r²SCAN+rVV10, and was relaxed again in each layer's own cell."}, "molecule": {"formula": "C₆H₁₂", "smiles": "C=CCCCC", "R": "butyl"}, "equation": "Si–H* + R–CH=CH₂ → Si–CH₂CH₂R*", "notation": "* marks what is on the face, and a negative energy is downhill from the clean face and the gas. A tilt is from the face's normal, and the thickness runs from the clean face's highest atom to each molecule's highest, both other than H, and is averaged over the cell's molecules. The change of work function is that of the vacuum level over the face, against that under the slab. It leaves out band bending.", "layers": [{"molecules_per_nm²": 5.21, "area_per_molecule_Å²": 19.2, "molecules_in_the_cell": 2, "k_points": "2×5", "energy_of_the_equation_per_molecule_eV": {"rev-vdW-DF2": -1.64, "r²SCAN+rVV10": -1.74, "optB88-vdW": -1.79, "BEEF-vdW": -1.23}, "energy_per_area_in_rev-vdW-DF2_eV_per_nm²": -8.5, "change_of_work_function_eV": {"rev-vdW-DF2": -0.92, "r²SCAN+rVV10": -0.92, "optB88-vdW": -0.92, "BEEF-vdW": -0.92}, "tilt_of_each_tail_degrees": [42, 34], "thickness_Å": 7.2, "gauche_bonds_within_the_cell's_tails": 0, "each_molecule's_bonds_to_the_face_Å": ["C–Si 1.93", "C–Si 1.92"], "packings_relaxed_with_the_potential": 80, "DFT's_other_packings_above_it_eV_per_molecule": [0.02, 0.07]}, {"molecules_per_nm²": 3.91, "area_per_molecule_Å²": 25.6, "molecules_in_the_cell": 2, "k_points": "3×3", "energy_of_the_equation_per_molecule_eV": {"rev-vdW-DF2": -1.67, "r²SCAN+rVV10": -1.74, "optB88-vdW": -1.79, "BEEF-vdW": -1.39}, "energy_per_area_in_rev-vdW-DF2_eV_per_nm²": -6.5, "change_of_work_function_eV": {"rev-vdW-DF2": -0.73, "r²SCAN+rVV10": -0.73, "optB88-vdW": -0.73, "BEEF-vdW": -0.72}, "tilt_of_each_tail_degrees": [31, 46], "thickness_Å": 7.1, "gauche_bonds_within_the_cell's_tails": 0, "each_molecule's_bonds_to_the_face_Å": ["C–Si 1.91", "C–Si 1.92"], "packings_relaxed_with_the_potential": 80, "DFT's_other_packings_above_it_eV_per_molecule": [0.01, 0.03]}, {"molecules_per_nm²": 3.13, "area_per_molecule_Å²": 32.0, "molecules_in_the_cell": 2, "k_points": "2×3", "energy_of_the_equation_per_molecule_eV": {"rev-vdW-DF2": -1.65, "r²SCAN+rVV10": -1.71, "optB88-vdW": -1.76, "BEEF-vdW": -1.44}, "energy_per_area_in_rev-vdW-DF2_eV_per_nm²": -5.2, "change_of_work_function_eV": {"rev-vdW-DF2": -0.61, "r²SCAN+rVV10": -0.61, "optB88-vdW": -0.61, "BEEF-vdW": -0.6}, "tilt_of_each_tail_degrees": [46, 70], "thickness_Å": 6.3, "gauche_bonds_within_the_cell's_tails": 0, "each_molecule's_bonds_to_the_face_Å": ["C–Si 1.92", "C–Si 1.91"], "packings_relaxed_with_the_potential": 80, "DFT's_other_packings_above_it_eV_per_molecule": [0.01, 0.04]}], "between_the_densities": {"molecules_per_nm²_with_the_lowest_energy_per_molecule": {"rev-vdW-DF2": 3.91, "r²SCAN+rVV10": 3.91, "optB88-vdW": 3.91, "BEEF-vdW": 3.13}, "one_density_is_within_0.05_eV_of_the_lowest_in_every_method": true, "energy_of_each_added_molecule_eV": {"from 3.13 to 3.91 per nm²": {"rev-vdW-DF2": -1.8, "r²SCAN+rVV10": -1.9, "optB88-vdW": -1.9, "BEEF-vdW": -1.2}, "from 3.91 to 5.21 per nm²": {"rev-vdW-DF2": -1.5, "r²SCAN+rVV10": -1.7, "optB88-vdW": -1.8, "BEEF-vdW": -0.7}}, "note": "An added molecule's energy is a small difference between two layers, which magnifies their errors several times."}, "structure_of_one_layer": {"molecules_per_nm²": 3.91, "cell_Å": [[7.687, 0.0, 0.0], [3.844, 6.657, 0.0], [0.0, 0.0, 36.0]], "atoms_Å": ["Si 5.77 1.11 2.50 held", "H 5.77 1.11 1.00 held", "Si 3.84 0.00 3.28 held", "Si -0.01 0.00 5.64", "Si 9.61 5.55 6.46", "Si 5.78 5.54 8.73", "Si 3.87 4.43 9.51", "H 3.99 4.40 11.02", "Si 7.69 4.44 2.50 held", "H 7.69 4.44 1.00 held", "Si 5.77 3.33 3.28 held", "Si 1.91 3.33 5.64", "Si 7.69 2.22 6.46", "Si 3.86 2.21 8.74", "Si 1.94 1.09 9.52", "H 2.02 1.03 11.02", "Si 1.92 1.11 2.50 held", "H 1.92 1.11 1.00 held", "Si 0.00 0.00 3.28 held", "Si 3.85 -0.00 5.63", "Si 5.77 5.55 6.39", "Si 9.60 5.55 8.83", "Si 7.66 4.45 9.61", "Si 3.84 4.44 2.50 held", "H 3.84 4.44 1.00 held", "Si 1.92 3.33 3.28 held", "Si 5.77 3.32 5.63", "Si 3.84 2.22 6.40", "Si 7.68 2.23 8.83", "Si 5.75 1.12 9.60", "C 5.57 1.20 11.51", "C 6.80 0.82 12.33", "C 6.53 0.87 13.84", "C 7.70 0.38 14.69", "C 7.47 0.53 16.19", "C 8.60 -0.05 17.03", "H 5.24 2.23 11.76", "H 4.71 0.55 11.78", "H 7.15 -0.19 12.05", "H 7.64 1.50 12.09", "H 5.63 0.26 14.07", "H 6.26 1.90 14.13", "H 7.91 -0.68 14.45", "H 8.62 0.94 14.40", "H 7.32 1.60 16.43", "H 6.51 0.04 16.46", "H 8.42 0.09 18.11", "H 9.56 0.44 16.79", "H 8.72 -1.13 16.85", "C 7.55 4.48 11.52", "C 8.87 4.08 12.18", "C 8.85 3.93 13.70", "C 10.18 3.38 14.22", "C 10.29 3.34 15.74", "C 11.59 2.69 16.22", "H 7.23 5.49 11.85", "H 6.73 3.80 11.82", "H 9.22 3.12 11.74", "H 9.65 4.81 11.91", "H 8.02 3.26 14.00", "H 8.63 4.91 14.16", "H 10.33 2.37 13.81", "H 11.01 3.99 13.81", "H 10.21 4.36 16.14", "H 9.42 2.78 16.15", "H 11.66 2.68 17.32", "H 12.47 3.24 15.83", "H 11.67 1.65 15.86"]}, "run_times": ["rev-vdW-DF2 relaxation of a molecule in VASP, with the learned potential PET-MAD-S choosing the steps, 2 runs (18 atoms): 209 to 365 s each on 32 vCPUs (AMD EPYC).", "single points of a molecule in VASP, in rev-vdW-DF2, optB88-vdW, BEEF-vdW (18 atoms): 253 s on 32 vCPUs (AMD EPYC).", "single points of a molecule in VASP, in r²SCAN+rVV10 (18 atoms): 508 s on 32 vCPUs (AMD EPYC).", "search over packings with the learned potential PET-MAD-S and D3, 3 runs (60 to 76 atoms): 224 to 482 s each on 32 vCPUs (AMD EPYC).", "rev-vdW-DF2 relaxation in VASP, with the learned potential PET-MAD-S choosing the steps, 9 runs (60 to 76 atoms): 184 to 937 s each on 32 vCPUs (AMD EPYC, Intel Xeon).", "rev-vdW-DF2 relaxation in VASP, with the learned potential PET-MAD-S choosing the steps, 6 runs (24 to 40 atoms): 153 to 356 s each on 16 vCPUs (AMD EPYC, Intel Xeon).", "single points in VASP, in rev-vdW-DF2, optB88-vdW, BEEF-vdW, 3 runs (60 to 76 atoms): 256 to 311 s each on 32 vCPUs (AMD EPYC, Intel Xeon).", "single points in VASP, in r²SCAN+rVV10, 6 runs (24 to 76 atoms): 160 to 369 s each on 32 vCPUs (AMD EPYC, Intel Xeon).", "single points in VASP, in rev-vdW-DF2, with spin, 3 runs (60 to 76 atoms): 159 to 192 s each on 32 vCPUs (Intel Xeon).", "rev-vdW-DF2 relaxation in VASP, with ASE's BFGS choosing the steps (24 atoms): 668 s on 16 vCPUs (AMD EPYC).", "single points in VASP, in rev-vdW-DF2, optB88-vdW, BEEF-vdW, 3 runs (24 to 40 atoms): 253 to 388 s each on 16 vCPUs (AMD EPYC)."]}